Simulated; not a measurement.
{"material": "Fm-3m TbTe(100) on P-3m1 HfS₂(0001)", "family": "metals on semiconductors and insulators", "design": {"substrate": "HfS2", "film": "TbTe", "fit": 1}, "method": "One abrupt interface between two stoichiometric slabs in vacuum, at 0 K, with the film strained to the substrate. Indices are on the axes of each space group's standard setting. Each crystal was relaxed beforehand in r²SCAN+rVV10 in VASP. The learned potential PET-MAD ranked its faces and endings, and with D3 chose the arrangement, and but for magnetic metals and some other magnets set the film's thinning and inner displacements and each slab's far face, which DFT holds as they are. r²SCAN+rVV10 in our DFT code (PAW, 480 eV, dipole correction) relaxed up to 6 Å on each side of the interface, and the same atoms of each slab alone, for up to three pairs of endings. The values are those of the pair with the highest work of separation less the cost of its two cuts, which is the potential's less what the bare slabs gain in DFT. Band edges are those of the unstrained bulk crystals in HSE06, plus any spin–orbit shift from r²SCAN in VASP, lined up by the atoms' potentials in each slab's middle, and followed to the interface along any field there.", "check_against_measurements": {"summary": "The barriers were compared with published measurements on 249 pairs, whatever face was measured and with a pair's two barriers related by its measured gap, and were 0.45 eV off for electrons and 0.53 for holes (root mean square), with the largest misses on wide gaps. Their differences between two substrates under one metal beat predicting none, though for electrons only narrowly without the gaps of over 5 eV, but those between two metals on one substrate didn't: they were 0.44 eV off against 0.38, though 70% of those measured at 0.2 eV or more had the right sign. The works were compared with those of 62 pairs, mostly from liquid drops on ceramics or glass and then raised by 28% (the median by which the solid metals' calculated surface energies exceed their liquids' measured surface tensions), and were 0.76 J/m² too high on average, most of all on nitrides, SiC and diamond, and their differences were worse than predicting none (1.04 against 0.54 J/m²). The dipole is unchecked. Where two metals' barriers were calculated to differ by 0.65 eV or more, the measured difference was typically a third of that, so a ranking of metals is the calculation's, and may not hold in real contacts. The 25 electron barriers that were calculated at 0.6 eV or less, with 1.5 eV or more for holes, were 0.5 eV too low on average. About a fifth of the library was added after this comparison: most of its magnets, ordered alloys and semimetals, every crystal of over 24 atoms, and those with Pr, Nd or a noble gas. Eleven electron barriers with those metals, seven of them Cr's, were then 0.77 eV off, or 0.43 without Cr on BN, which was 2.2 eV too low. Three more were stopped unfinished.", "properties": {"electron barrier": {"bar": "missed, with an error in a change of substrate of 0.63 eV, against a bar of 0.40 and 1.31 for predicting no change", "least_change_taken_as_resolved": "0.65 eV"}, "hole barrier": {"bar": "missed, with an error in a change of substrate of 0.80 eV, against a bar of 0.40 and 1.71 for predicting no change", "least_change_taken_as_resolved": "0.8 eV"}}, "failed": {"a barrier's change between two metals on one substrate": "an error of 0.44 eV, against a bar of 0.40 and 0.38 for predicting no change", "work of separation": "an error in a change of 1.04 J/m², against a bar of 0.45 and 0.54 for predicting no change"}}, "known_limit": "Against measurements of liquid metals on crystals with a gap, this method's works of separation did worse than predicting no change. They are those of ideal, clean faces, and can be many times the measured ones, above all on diamond, SiC and nitrides. Where our DFT code holds a lanthanide's 4f shell in the core, it uses pslibrary's PAW files with an added f projector. That projector was set by agreement with VASP, so a repeat in VASP isn't wholly independent.", "warnings": ["The 4f electrons of Tb are held in the core, as for a trivalent atom, by pslibrary's PAW files with an added f projector that was set by agreement with VASP.", "Nothing tests how far the two crystals would react in time, or whether this interface could be grown. Other faces, endings or oxygen contents can give very different values."], "caution": "Some of these results are doubtful; see the notes after them.", "substrate": {"formula": "HfS2", "space_group": "P-3m1", "lattice_lengths_A": [3.63, 3.63, 5.885], "face": "(0001)", "cells_in_the_ending": 1, "outer_planes_before_relaxing": "S, Hf at 1.4 Å, S at 2.9 Å", "on_the_relaxed_bare_face": "each element's outermost atom lies at a depth of 0.0 Å for S and 1.4 Å for Hf", "hse06_gap_eV": 1.85, "r2scan_rvv10_gap_without_spin_orbit_coupling_eV": 1.33, "spin_orbit_coupling_included": true, "bare_ionisation_energy_eV": 6.81, "bare_electron_affinity_eV": 4.96}, "film": {"formula": "TbTe", "space_group": "Fm-3m", "lattice_lengths_A": [6.145, 6.145, 6.145], "face": "(100)", "cells_in_the_ending": 1, "outer_planes_before_relaxing": "TbTe, TbTe at 3.1 Å", "on_the_relaxed_bare_face": "each element's outermost atom lies at a depth of 0.0 Å for Te and 0.7 Å for Tb", "note": "The lattice lengths are the unstrained crystal's, and the bare levels the strained film's.", "bare_work_function_eV": 3.27}, "fit": "3 cells of TbTe(100) on 5 of HfS₂(0001), with [001] along [1-100], in 57.1 Å² and 84 atoms; the film is strained by +2.3% and −1.6% in the plane and +0.2% along its normal", "values": {"electron_barrier_eV": 0.25, "hole_barrier_eV": 1.6, "work_of_separation_J_per_m2": 1.09, "shortest_distance_across_A": 2.66, "interface_dipole_eV": -1.94}, "standard_errors": {"electron_barrier_eV": 0.2, "hole_barrier_eV": 0.2, "interface_dipole_eV": 0.2}, "definitions": {"electron_barrier_eV": "The substrate's conduction edge less the Fermi level.", "hole_barrier_eV": "The Fermi level less the substrate's valence edge.", "work_of_separation_J_per_m2": "The energy to part the interface into two relaxed slabs, with the film still strained.", "shortest_distance_across_A": "The shortest distance between an atom of the substrate and one of the film.", "interface_dipole_eV": "How far joining raises the film's levels against the substrate's, from where a common vacuum level puts them.", "standard_errors": "Rough allowances for tied endings, a field in a slab, charge in r²SCAN's bands or a semimetal's gap on the k-mesh. They aren't statistical, and leave out the method's own error."}, "search": ["the learned potential PET-MAD, with D3's dispersion, relaxed 32 placings, and has a work of separation of 1.03 J/m² for this one", "HfS₂ ends, before relaxing and in one cell of its face, in S, Hf at 1.4 Å, S at 2.9 Å", "TbTe ends, before relaxing and in one cell of its face, in TbTe, TbTe at 3.1 Å", "the potential has no spin, and was given Y in place of Tb"], "other_endings": [], "bonding": "shortest distance across 2.66 Å (Tb–S, the film's atom first); contacts within 1.17 times their covalent radii and 0.7 Å of both atoms' shortest: Tb–S 14.0 per nm² at 2.66–3.09 Å", "structure": {"cell_A": [[0.0, 6.287, 0.0], [-9.075, -3.144, 0.0], [0.0, 0.0, 48.0]], "symbols": "S Hf S S Hf S S Hf S S Hf S S Hf S S Hf S S Hf S S Hf S S Hf S S Hf S S Hf S S Hf S S Hf S S Hf S S Hf S S Hf S S Hf S S Hf S S Hf S S Hf S Tb Te Tb Te Tb Te Tb Te Tb Te Tb Te Tb Te Tb Te Tb Te Tb Te Tb Te Tb Te", "substrate_atoms": 60, "positions_from_the_learned_potential_A": [[-5.45, 1.04, 7.4], [-7.27, -0.01, 8.84], [-7.26, 2.09, 10.27], [-5.44, 1.05, 13.28], [-7.26, 0.0, 14.72], [-7.26, 2.1, 16.15], [-5.44, 1.05, 19.17], [-7.26, 0.0, 20.6], [-7.26, 2.1, 22.04], [-5.46, 1.07, 24.94], [-7.27, -0.02, 26.34], [-7.27, 2.06, 27.9], [-1.82, 1.04, 7.4], [-3.64, -0.01, 8.84], [-3.63, 2.09, 10.27], [-1.81, 1.05, 13.28], [-3.63, 0.0, 14.72], [-3.63, 2.1, 16.15], [-1.81, 1.05, 19.17], [-3.63, 0.0, 20.6], [-3.63, 2.1, 22.04], [-1.79, 1.1, 25.01], [-3.63, 0.08, 26.35], [-3.63, 2.1, 27.89], [-3.63, 4.18, 7.4], [-5.45, 3.13, 8.84], [-5.45, -1.06, 10.27], [-3.63, 4.19, 13.28], [-5.44, 3.14, 14.72], [-5.44, -1.05, 16.15], [-3.63, 4.19, 19.17], [-5.44, 3.14, 20.6], [-5.44, -1.05, 22.04], [-3.62, 4.22, 25.0], [-5.44, 3.15, 26.38], [-5.47, -1.0, 27.93], [-7.26, -2.1, 7.4], [-0.01, 6.27, 8.84], [-0.0, 2.09, 10.27], [-7.26, -2.1, 13.28], [0.0, 0.0, 14.72], [-0.0, 2.1, 16.15], [-7.26, -2.1, 19.17], [0.0, 0.0, 20.6], [-0.0, 2.1, 22.04], [-7.28, -2.13, 24.97], [-0.01, -0.0, 26.42], [-9.01, -1.04, 27.99], [-0.0, 4.18, 7.4], [-1.82, 3.13, 8.84], [-1.82, 5.23, 10.27], [-0.0, 4.19, 13.28], [-1.81, 3.14, 14.72], [-1.81, 5.24, 16.15], [-0.0, 4.19, 19.17], [-1.81, 3.14, 20.6], [-1.81, 5.24, 22.04], [-0.03, 4.2, 24.99], [-1.83, 3.2, 26.44], [-1.86, 5.31, 27.99], [-6.93, 3.69, 39.98], [-6.93, 0.54, 40.6], [-6.92, 0.53, 37.49], [-6.92, 3.68, 37.05], [-6.92, 3.73, 34.04], [-6.92, 0.56, 34.16], [-7.01, 0.25, 29.9], [-6.86, 3.58, 31.0], [-3.9, 0.54, 39.98], [-3.9, 3.69, 40.6], [-3.9, 3.68, 37.49], [-3.9, 0.54, 37.05], [-3.9, 0.47, 34.04], [-3.9, 3.64, 34.19], [-3.76, 4.07, 29.66], [-3.92, 0.63, 31.01], [-0.88, 3.69, 39.98], [-0.88, 0.54, 40.6], [-0.87, 0.53, 37.49], [-0.87, 3.68, 37.05], [-0.88, 3.68, 34.07], [-0.87, 0.53, 34.1], [-0.83, 0.54, 30.07], [-0.87, 3.68, 31.04]], "relaxed_positions_A": [[-5.45, 1.04, 7.4], [-7.27, -0.01, 8.84], [-7.26, 2.09, 10.27], [-5.44, 1.05, 13.28], [-7.26, 0.0, 14.72], [-7.26, 2.1, 16.15], [-5.44, 1.05, 19.17], [-7.26, 0.0, 20.6], [-7.26, 2.1, 22.04], [-5.45, 1.07, 24.95], [-7.23, -0.08, 26.31], [-7.24, 2.04, 27.88], [-1.82, 1.04, 7.4], [-3.64, -0.01, 8.84], [-3.63, 2.09, 10.27], [-1.81, 1.05, 13.28], [-3.63, 0.0, 14.72], [-3.63, 2.1, 16.15], [-1.81, 1.05, 19.17], [-3.63, 0.0, 20.6], [-3.63, 2.1, 22.04], [-1.77, 1.11, 25.05], [-3.62, 0.1, 26.38], [-3.63, 2.04, 27.94], [-3.63, 4.18, 7.4], [-5.45, 3.13, 8.84], [-5.45, -1.06, 10.27], [-3.63, 4.19, 13.28], [-5.44, 3.14, 14.72], [-5.44, -1.05, 16.15], [-3.63, 4.19, 19.17], [-5.44, 3.14, 20.6], [-5.44, -1.05, 22.04], [-3.61, 4.22, 25.04], [-5.41, 3.15, 26.43], [-5.48, -1.01, 27.94], [-7.26, -2.1, 7.4], [-0.01, 6.27, 8.84], [-0.0, 2.09, 10.27], [-7.26, -2.1, 13.28], [0.0, 0.0, 14.72], [0.0, 2.1, 16.15], [-7.26, -2.1, 19.17], [0.0, 0.0, 20.6], [0.0, 2.1, 22.04], [-7.29, -2.18, 24.99], [-0.04, -0.08, 26.44], [-8.99, -1.04, 27.99], [-0.0, 4.18, 7.4], [-1.82, 3.13, 8.84], [-1.82, 5.23, 10.27], [0.0, 4.19, 13.28], [-1.81, 3.14, 14.72], [-1.81, 5.24, 16.15], [0.0, 4.19, 19.17], [-1.81, 3.14, 20.6], [-1.81, 5.24, 22.04], [0.0, 4.16, 24.99], [-1.84, 3.23, 26.51], [-1.82, 5.29, 28.02], [-6.94, 3.69, 40.03], [-6.94, 0.54, 40.65], [-6.93, 0.53, 37.54], [-6.93, 3.68, 37.09], [-6.93, 3.7, 34.06], [-6.94, 0.55, 34.21], [-6.98, 0.28, 29.92], [-6.94, 3.58, 31.02], [-3.92, 0.54, 40.03], [-3.92, 3.69, 40.65], [-3.91, 3.68, 37.54], [-3.91, 0.54, 37.09], [-3.91, 0.52, 34.08], [-3.91, 3.67, 34.23], [-3.69, 4.13, 29.6], [-3.96, 0.63, 31.08], [-0.89, 3.69, 40.03], [-0.89, 0.54, 40.65], [-0.88, 0.53, 37.54], [-0.88, 3.68, 37.09], [-0.89, 3.69, 34.1], [-0.88, 0.54, 34.17], [-0.93, 0.59, 30.04], [-0.84, 3.71, 31.07]], "largest_force_eV_per_A": 0.073}, "notes_on_the_results": {"warnings": ["The Fermi level has reached r²SCAN's own conduction band, whose carriers hold it back, so the barriers are less sure. The edges are read just behind the relaxed atoms.", "The joined cell has rearranged, moving an atom of Tb in TbTe by 1.5 Å, and another search could end elsewhere."]}, "run_times": ["structure search with the learned potential PET-MAD and D3 (84 atoms): 122 s on 16 vCPUs (AMD EPYC).", "r²SCAN+rVV10 potentials and edges of a bulk crystal in our DFT code (3 atoms): 5 s on 16 vCPUs (AMD EPYC).", "HSE06 band edges of a bulk crystal in our DFT code (3 atoms): 8 s on 16 vCPUs (AMD EPYC).", "r²SCAN+rVV10 relaxation of a slab in our DFT code, 3 runs (24 to 84 atoms): 33 to 243 s each on 16 vCPUs (AMD EPYC).", "r²SCAN+rVV10 single point of a slab in our DFT code, 3 runs (24 to 84 atoms): 27 to 325 s each on 16 vCPUs (AMD EPYC, Intel Xeon)."]}